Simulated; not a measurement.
{"series": "Wet etching by H₂PO₄⁻, with 3 further water molecules: M(OH)₃–NHM(OH)₃", "what_changes": "the element M", "about": "These values are gathered from the members' own records, and the series may have further members that aren't given here. A pair of members is compared in the methods that have both. The methods disagree on it if two put it in opposite orders, each by more than any stated margin, and it's otherwise too close to tell if one is within that margin. Signs are counted likewise. A percentage is null where the mean size is within the margin. Agreement between methods doesn't show that they're right.", "quantities": [{"quantity": "the free-energy barrier at 25 °C, in kJ/mol, as the largest rise from the separate reactants, their complex or an intermediate", "methods_and_checks": ["Each cluster is a free molecule, whose name gives the bond that breaks after a dash, or as atoms 1 and 2 of its SMILES, and one step's rate isn't a film's etch rate. The functionals' values are def2-TZVPD single points by PySCF 2.15.1, in SMD water unless another continuum is named, on B3LYP-D4's structures, which a learned potential proposed, and with B3LYP-D4's vibrations. Any CCSD(T) is Psi4 1.11's DLPNO, with MP2's correction to the basis limit and ωB97M-V's solvation. The separate reactants are the cluster alone, and the etchant with its waters, each at 1 mol/L but for water, which is pure. Every method's barrier is along the path whose top is the lowest found by ωB97M-V, though it may start from a minimum beside that path, and every method's highest free energy is on that same path, which needn't be the lowest by the other methods. These calculations missed their check against measurements. ωB97M-V's barriers are 13 kJ/mol (17%) off on average for molecules in water, and order 49 of 53 clearly different pairs rightly, but its differences are about as far off as the measured ones are large. Against films' etch rates it's 27 kJ/mol (30%) off for Si, Ge and their compounds, and 44 (54%) too low for metals' oxides. It orders only 24 of 35 clear pairs of films rightly, and wrongly makes nitride faster than silica in dilute HF, and Ge slower than Si in H₂O₂.", {"for": ["Ti(OH)₃–NHTi(OH)₃"], "about": "A metal starts with at most four neighbours here, fewer than it has in many solids, and so may react far more easily than its film. Its levels include its uptake of water, which is taken to be fast, so they aren't like for like with a nonmetal's. It can take up only the case's own few waters, which it shares with any second metal, so it may still have too few."}], "members": [{"member": "Si(OH)₃–NHSi(OH)₃", "note": "Associative.", "ωB97M-V": 59.5, "PBE0-D3(BJ)": 60.9, "r²SCAN-D4": 56.5, "LC-ωPBE-D3(BJ)": 56.7, "ωB97M-V in C-PCM": 65.9}, {"member": "Ti(OH)₃–NHTi(OH)₃", "note": "Binding first. The cluster's form has NH₂(Ti)(Ti) and O(Ti) in place of the named form's NH(Ti)(Ti) and OH(Ti), since none was found that is clearly lower by ωB97M-V. Its record lists a doubt.", "ωB97M-V": 36.3, "PBE0-D3(BJ)": 23.7, "r²SCAN-D4": 30.2, "LC-ωPBE-D3(BJ)": 38.0, "ωB97M-V in C-PCM": 39.9}], "agreement": {"margin": 4.0, "all methods": {"on_each_member's_sign": {"agree": 2, "disagree": 0}, "on_each_pair's_order": {"agree": 1, "disagree": 0}}, "PBE0-D3(BJ) against ωB97M-V": {"on_each_member's_sign": {"agree": 2, "disagree": 0}, "on_each_pair's_order": {"agree": 1, "disagree": 0}, "mean_difference": -5.6, "mean_absolute_difference_as_percent_of_the_mean_size": 14.6, "mean_absolute_difference_in_changes_between_members_as_percent_of_their_mean_size": 60.3}, "r²SCAN-D4 against ωB97M-V": {"on_each_member's_sign": {"agree": 2, "disagree": 0}, "on_each_pair's_order": {"agree": 1, "disagree": 0}, "mean_difference": -4.55, "mean_absolute_difference_as_percent_of_the_mean_size": 9.5, "mean_absolute_difference_in_changes_between_members_as_percent_of_their_mean_size": 13.4}, "LC-ωPBE-D3(BJ) against ωB97M-V": {"on_each_member's_sign": {"agree": 2, "disagree": 0}, "on_each_pair's_order": {"agree": 1, "disagree": 0}, "mean_difference": -0.55, "mean_absolute_difference_as_percent_of_the_mean_size": 4.7, "mean_absolute_difference_in_changes_between_members_as_percent_of_their_mean_size": 19.4}, "ωB97M-V in C-PCM against ωB97M-V": {"on_each_member's_sign": {"agree": 2, "disagree": 0}, "on_each_pair's_order": {"agree": 1, "disagree": 0}, "mean_difference": 5.0, "mean_absolute_difference_as_percent_of_the_mean_size": 10.4, "mean_absolute_difference_in_changes_between_members_as_percent_of_their_mean_size": 12.1}}}, {"quantity": "the path's highest free energy above the separate reactants at 25 °C, in kJ/mol", "methods_and_checks": ["Each cluster is a free molecule, whose name gives the bond that breaks after a dash, or as atoms 1 and 2 of its SMILES, and one step's rate isn't a film's etch rate. The functionals' values are def2-TZVPD single points by PySCF 2.15.1, in SMD water unless another continuum is named, on B3LYP-D4's structures, which a learned potential proposed, and with B3LYP-D4's vibrations. Any CCSD(T) is Psi4 1.11's DLPNO, with MP2's correction to the basis limit and ωB97M-V's solvation. The separate reactants are the cluster alone, and the etchant with its waters, each at 1 mol/L but for water, which is pure. Every method's barrier is along the path whose top is the lowest found by ωB97M-V, though it may start from a minimum beside that path, and every method's highest free energy is on that same path, which needn't be the lowest by the other methods. These calculations missed their check against measurements. ωB97M-V's barriers are 13 kJ/mol (17%) off on average for molecules in water, and order 49 of 53 clearly different pairs rightly, but its differences are about as far off as the measured ones are large. Against films' etch rates it's 27 kJ/mol (30%) off for Si, Ge and their compounds, and 44 (54%) too low for metals' oxides. It orders only 24 of 35 clear pairs of films rightly, and wrongly makes nitride faster than silica in dilute HF, and Ge slower than Si in H₂O₂.", {"for": ["Ti(OH)₃–NHTi(OH)₃"], "about": "A metal starts with at most four neighbours here, fewer than it has in many solids, and so may react far more easily than its film. Its levels include its uptake of water, which is taken to be fast, so they aren't like for like with a nonmetal's. It can take up only the case's own few waters, which it shares with any second metal, so it may still have too few."}], "members": [{"member": "Si(OH)₃–NHSi(OH)₃", "ωB97M-V": 47.9, "PBE0-D3(BJ)": 41.7, "r²SCAN-D4": 35.1, "LC-ωPBE-D3(BJ)": 44.4, "ωB97M-V in C-PCM": 44.6}, {"member": "Ti(OH)₃–NHTi(OH)₃", "ωB97M-V": -21.9, "PBE0-D3(BJ)": -6.0, "r²SCAN-D4": -20.3, "LC-ωPBE-D3(BJ)": -24.1, "ωB97M-V in C-PCM": -32.4}], "agreement": {"margin": 4.0, "all methods": {"on_each_member's_sign": {"agree": 2, "disagree": 0}, "on_each_pair's_order": {"agree": 1, "disagree": 0}}, "PBE0-D3(BJ) against ωB97M-V": {"on_each_member's_sign": {"agree": 2, "disagree": 0}, "on_each_pair's_order": {"agree": 1, "disagree": 0}, "mean_difference": 4.85, "mean_absolute_difference_as_percent_of_the_mean_size": 31.7, "mean_absolute_difference_in_changes_between_members_as_percent_of_their_mean_size": 31.7}, "r²SCAN-D4 against ωB97M-V": {"on_each_member's_sign": {"agree": 2, "disagree": 0}, "on_each_pair's_order": {"agree": 1, "disagree": 0}, "mean_difference": -5.6, "mean_absolute_difference_as_percent_of_the_mean_size": 20.6, "mean_absolute_difference_in_changes_between_members_as_percent_of_their_mean_size": 20.6}, "LC-ωPBE-D3(BJ) against ωB97M-V": {"on_each_member's_sign": {"agree": 2, "disagree": 0}, "on_each_pair's_order": {"agree": 1, "disagree": 0}, "mean_difference": -2.85, "mean_absolute_difference_as_percent_of_the_mean_size": 8.2, "mean_absolute_difference_in_changes_between_members_as_percent_of_their_mean_size": 1.9}, "ωB97M-V in C-PCM against ωB97M-V": {"on_each_member's_sign": {"agree": 2, "disagree": 0}, "on_each_pair's_order": {"agree": 1, "disagree": 0}, "mean_difference": -6.9, "mean_absolute_difference_as_percent_of_the_mean_size": 19.8, "mean_absolute_difference_in_changes_between_members_as_percent_of_their_mean_size": 10.3}}}]}